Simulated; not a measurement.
{"property": "segregation of a dopant, solute or vacancy to a planar fault", "host": "GaAs", "host_structure": "zinc-blende", "fault": "coherent twin boundary on (1 1 1)", "guest": "Y on a site of Ga, neutral", "series": ["Guests on sites of Ga at the coherent twin boundary on (1 1 1) in zinc-blende GaAs"], "definition": "A segregation energy is that of the cell with the guest at a site, less that with it at the reference, 7.8 Å from the fault's middle. A negative one means that the fault binds the guest. The twin is a rotated one, which keeps the crystal's polarity. The record is for this charge alone, which needn't be the stable one.", "method": "r²SCAN in VASP 6.6.1, with plane waves and PAW, in a fixed periodic cell of 240 sites, in which the faults lie 16 Å apart and the guest 13.9 Å from its images. The learned potential PET-MAD, which knows no charge, relaxed 20 starts, with the guest or its neighbours pushed off each site. r²SCAN relaxed every atom, from each ideal site, shaken and without symmetry. It took the PAW files As, Ga and Y_sv, and our own optimiser moved the atoms. Any Bader charges are critic2's, on VASP's grid, and any moments are within the PAW spheres. The plane waves had a cutoff of 350 eV, with Gaussian smearing of 0.01 eV, and energies are taken to zero width. The k-mesh was 2×2×1, shifted off Γ. Each final structure was run with and without spin, unless it had closed shells and a gap of over 0.4 eV, and the lower state kept. HSE06 and PBEsol repeated the main sites as single points on r²SCAN's structures, at 350 and 350 eV. The structures were scaled by 1.002 for PBEsol, which brings the pure host to that functional's own volume. HSE06 began from r²SCAN's spin, at the one k-point (¼, ¼, ¼) and with a coarser grid for the orbitals, and its energies add r²SCAN's change from those to its own mesh and grid. There is no spin–orbit coupling, and no vibration or temperature. Neighbours are listed out to 3.00 Å, or to 1.22 times the nearest one's distance if that is more. The clean fault's and the perfect crystal's values are from smaller cells, with their own meshes and cutoffs.", "known_errors": "No segregation energy has been checked against a measurement. Wider or longer cells moved ten guests' energies by 0.003 eV (3%) on average, and at most by 0.019. A search with about three times the starts, and harder shakes, changed one of 32 cases drawn at random by over 0.01 eV: an interstitial H, by 0.08. None of those guests had a lone pair. Any checks and tests that are quoted were made in another program, our DFT code, on like cells. On 33 cases in semiconductors, the two programs' segregation energies differed on average by 0.005 eV (2%) in r²SCAN and 0.004 (2%) in HSE06, and at most by 0.04 of 1.5 eV.", "segregation_energy_on_the_site_nearest_the_fault's_middle_eV": {"r2SCAN": -0.078, "HSE06": -0.071, "PBEsol": -0.08}, "agreement": "The methods agree on the sign. They span 0.009, or 12% of their mean size.", "lowest_site_near_the_fault": {"height_ang": 2.05, "segregation_energy_eV": {"r2SCAN": -0.123, "HSE06": -0.11, "PBEsol": -0.112}}, "sites": [{"height_ang": -1.23, "segregation_energy_eV": {"r2SCAN": -0.078, "HSE06": -0.071, "PBEsol": -0.08}, "r2SCAN": {"without_the_guest": {"stacking": "hexagonal", "neighbours_ang": "3 As at 2.458, 1 As at 2.469"}, "neighbours_ang": "1 As at 2.711, 3 As at 2.716", "move_off_the_site_ang": 0.03, "bader_charge_e": 1.8, "gap_on_a_mesh_that_misses_the_band_edges_eV": 1.77}}, {"height_ang": 2.05, "segregation_energy_eV": {"r2SCAN": -0.123, "HSE06": -0.11, "PBEsol": -0.112}, "r2SCAN": {"without_the_guest": {"stacking": "cubic", "neighbours_ang": "4 As at 2.455"}, "neighbours_ang": "3 As at 2.717, 1 As at 2.746", "move_off_the_site_ang": 0.13, "bader_charge_e": 1.8, "gap_on_a_mesh_that_misses_the_band_edges_eV": 1.76}}, {"height_ang": -4.51, "segregation_energy_eV": {"r2SCAN": 0.0}, "r2SCAN": {"without_the_guest": {"stacking": "cubic", "neighbours_ang": "4 As at 2.456"}, "neighbours_ang": "4 As at 2.712", "move_off_the_site_ang": 0.0, "bader_charge_e": 1.8, "gap_on_a_mesh_that_misses_the_band_edges_eV": 1.78}}, {"height_ang": 5.33, "segregation_energy_eV": {"r2SCAN": 0.0}, "r2SCAN": {"without_the_guest": {"stacking": "cubic", "neighbours_ang": "4 As at 2.456"}, "neighbours_ang": "4 As at 2.715", "move_off_the_site_ang": 0.01, "bader_charge_e": 1.8, "gap_on_a_mesh_that_misses_the_band_edges_eV": 1.77}}, {"height_ang": -7.79, "role": "the reference", "stands_at_eV": 0.0, "r2SCAN": {"without_the_guest": {"stacking": "cubic", "neighbours_ang": "4 As at 2.456"}, "neighbours_ang": "4 As at 2.715", "move_off_the_site_ang": 0.02, "bader_charge_e": 1.8, "gap_on_a_mesh_that_misses_the_band_edges_eV": 1.78}}], "change_in_the_fault's_energy_for_each_percent_of_those_sites_mJ_per_m2": {"about": "It's an estimate for dilute guests spread at random, with no segregation. One part sums the energies on the 3 atomic planes of Ga nearest the fault, and is uncertain by about 0.2, from the reference alone. The other is from the fault's own stress, as each per cent changes the lattice by +0.155%, taken as alike along all axes.", "r2SCAN": -1.8, "its_parts": {"from_the_sites": -2.3, "from_the_lattice": 0.6}}, "relaxation_volume_at_the_reference_from_the_cell's_pressure_r2SCAN_ang3": 21.2, "clean_fault_r2SCAN": {"energy_mJ_per_m2": 24.1, "expansion_along_the_normal_ang": 0.014, "volume_for_each_site_ang3": 22.83}, "perfect_crystal_r2SCAN": {"space_group": "F-43m (216)", "unstrained_cell_to_which_the_indices_refer": {"a_ang": 5.672, "b_ang": 5.672, "c_ang": 5.672, "alpha": 90.0, "beta": 90.0, "gamma": 90.0}, "bulk_modulus_at_fixed_shape_and_sites_GPa": 74, "unstrained_gap_on_its_own_denser_mesh_eV": 0.98}, "structures_r2SCAN": {"about": "The atoms are those nearest the guest, in Å from it, with z along the fault's normal.", "cell_ang": [[12.032, -6.947, 0.0], [0.0, 13.893, 0.0], [0.0, 0.0, 32.775]], "at_a_height_of_-1.23_ang": ["Y 0.000 0.000 0.000", "As 0.000 -0.001 2.711", "As 2.205 1.273 -0.946", "As 0.000 -2.546 -0.946", "As -2.205 1.273 -0.946", "Ga 2.053 3.524 -0.037", "Ga 4.078 0.016 -0.037", "Ga -2.025 -3.540 -0.037", "Ga 2.025 -3.541 -0.037", "Ga -4.079 0.016 -0.037", "Ga -2.054 3.524 -0.036", "Ga 2.039 1.177 3.334", "Ga -0.001 -2.356 3.335", "Ga -2.040 1.177 3.336", "Ga 2.049 1.184 -3.373", "Ga 0.000 -2.367 -3.373", "Ga -2.051 1.184 -3.373"], "at_the_reference": ["Y 0.000 0.000 0.000", "As 2.208 1.275 -0.930", "As 0.001 -2.550 -0.931", "As -2.208 1.276 -0.930", "As 0.002 0.000 2.716", "Ga 2.048 3.525 -0.023", "Ga 4.077 0.011 -0.024", "Ga -2.029 -3.536 -0.024", "Ga -4.077 0.010 -0.024", "Ga 2.030 -3.537 -0.024", "Ga -2.048 3.527 -0.023", "Ga -2.036 -1.176 3.334", "Ga 0.001 2.353 3.334", "Ga 2.040 -1.176 3.333", "Ga 2.050 1.183 -3.357", "Ga -2.050 1.183 -3.357", "Ga 0.000 -2.368 -3.358"]}, "run_times": ["r²SCAN relaxation of the perfect crystal, in VASP (2 atoms): 119 s on 16 vCPUs (AMD EPYC).", "r²SCAN relaxation of a fault, with single points of it and of the perfect crystal, in VASP (20 atoms): 1,407 s on 32 vCPUs (AMD EPYC).", "a search of a guest's sites and forms on the learned potential PET-MAD (240 atoms): 121 s on 16 vCPUs (AMD EPYC).", "r²SCAN runs of the wide cell without a guest, in VASP, 2 runs (240 atoms): 803 to 3,618 s each on 32 vCPUs (AMD EPYC).", "r²SCAN relaxation and single point of a guest at one site, in VASP, 5 runs (240 atoms): 2,396 to 3,152 s each on 32 vCPUs (AMD EPYC, Intel Xeon).", "HSE06 single points on r²SCAN's structures, in VASP, 3 runs (240 atoms): 6,059 to 6,671 s each on 32 vCPUs (AMD EPYC).", "PBEsol search for the perfect crystal's volume, in VASP (2 atoms): 22 s on 16 vCPUs (Intel Xeon).", "PBEsol single points on r²SCAN's structures, in VASP, 3 runs (240 atoms): 396 to 493 s each on 32 vCPUs (AMD EPYC)."]}